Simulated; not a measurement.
{"film": "amorphous InGaZnO₄ of low density (5.24 g/cm³)", "defect": "one added O", "series": "Added O atoms in amorphous InGaZnO₄ of low density (5.24 g/cm³), from site to site", "method": "Plane-wave PAW DFT in our DFT code, at the one k-point (¼, ¼, ¼) and at the film's own fixed lattice. r²SCAN found the structures, with the middle of a smooth cutoff at 330 eV in the searches and then at 540 eV. HSE06, DD-PBE0 and HISS are single points at those structures, at 510 eV. DD-PBE0 has 1/ε∞ = 0.307 of exact exchange, by the film's calculated ε∞, and HISS is a double range-separated hybrid. An even number of electrons was relaxed without spin, and then tested for a lower magnetic state in r²SCAN, but in the hybrids only at a peroxide's saddles with a narrow gap. \"HSE06, relaxed\" is no single point, but has each structure converged again in HSE06. At each charge DFT relaxed starting structures about the site. Where a first round of those gave a form of the wanted sort, with an even number of electrons, a learned potential proposed more. The lowest form of that sort was taken, which needn't be the lowest in the cell. Where hops were searched, it then settled, step by step, into any lower minimum that it reaches with its charge kept, either over less than 0.2 eV or, if that minimum is no hop away, by a way no higher than its lowest hop. The film wasn't annealed about it. At −2 the added O is an oxide ion like the rest, and is taken to be the one that is left over when all O are matched to the perfect film's sites by the least movement. At 0 two O are bonded, as a peroxide. The first starts lay within about 3.5 Å of the chosen O, and were followed wherever they relaxed to. The charge −1, which has one hole within 4.2 Å of the added O, was searched from their forms. A single hole counts as trapped if two atoms have at least 0.45 of its spin in r²SCAN, by Hirshfeld's moments. r²SCAN tends to spread a hole, and to distort the film too little about it. It may find none where a hybrid would, and the hybrids' single points may bind one too weakly. That, or a missed form, would make the correlation energy U too low. So a hole was also relaxed in HSE06 directly, with the metals pushed back from one O near the defect, and the spin set there. It began from r²SCAN's lowest minimum, or from the form with no hole, and r²SCAN's starts may include its result. In \"HSE06, relaxed\", levels and comparisons between sites take the lower of the two forms, unless that hole went over 4.2 Å away. Where it's over 0.1 eV the lower, those comparisons leave out the other methods' values that involve this charge, as a film's means always do. They leave out those values in every method where HSE06's hole didn't stay at the defect, and r²SCAN's lies over 0.2 eV above one that spread or went elsewhere. A hop moves the defect by over 1.5 Å, or changes which anions are bonded to each other. It keeps its charge all the way, and in r²SCAN has a barrier back of at least 0.15 eV. Ways on which the charge leaves for a band weren't aimed at, and don't count. An oxide ion often moves by pushing on the next, so any O within 3 Å of it may make that move. But where the spare's own place moves no more than 1.5 Å, it's called a rearrangement, and isn't ranked among the ion's hops. A peroxide's paths were searched without spin, so a lower one on which its two holes part would be missed. A hop's barrier is r²SCAN's highest saddle over the start, with no zero-point energy or correction for images. Where it has several, those within 0.1 eV of that one were tested too, and some lower ones, as where its prefactor is large. So was every saddle at which a peroxide's bond is over 1.6 Å long, or shared with a third O, as the hybrids raise those. Its rate adds the waiting time over any of them that lengthens the wait by a quarter or more in some method. An untested one may still be the slowest. A rate is along that one way, and counts no time in any minimum but the start. A hop's end may fall further. A single hop may be undone, so these aren't the activation energies of diffusion. Climbing-image nudged elastic bands (NEBs) ran towards the likeliest neighbouring minima. A saddle was sought at each hump, and any that converged was relaxed down both sides, until saddles, or NEBs with no hump, joined the two ends, or a few rounds had run. The lowest hops found are given, with each sort of end in turn. Rates are from harmonic transition-state theory with quantum modes and no thermal expansion, times Skodje and Truhlar's tunnelling factor for a parabolic barrier. A prefactor is one saddle's rate divided by exp(−barrier/kT), so it includes the zero-point energy, which the barrier leaves out. Every method's rate has r²SCAN's prefactor, in which any other mode within 15 cm⁻¹ of zero counts as 15. The modes are the whole cell's, at the lower cutoff. Structures and charges are r²SCAN's. A way that was still unjoined after a few rounds of NEBs was dropped, unless those put it under every joined hop, in which case more were run. In, Ga and Zn count as bonded to O, F or N within 2.65, 2.35 and 2.5 Å, and to Cl within 0.35 more. Two anions are bonded within 2.1 Å, or 2.3 with Cl. A metal's count of O leaves out an added O₂. Its bond to O is broken or made if it passes that length by 0.15 Å on both sides.", "film's_making": "The film is modelled by 8 cubic, periodic and stoichiometric cells of 168 atoms, with no surface and no hydrogen of their own. A learned potential cooled each from a melt, at 10 K/ps from 1,900 to 700 K, in a swollen box that it then released, which left it less dense, with wider voids. r²SCAN relaxed the cells to zero pressure, though a cube keeps a shear stress of about 1 GPa, and aged them: it put a vacancy (neutral, and +2) or a proton at each O, or a hydride beside each metal atom, relaxed, undid that and relaxed again, and kept any form that was over 0.04 eV lower with no O–O or metal–metal bond. A wider search can still find lower ones. A sputtered or ALD film isn't made so, and its structure may differ.", "known_errors": "At 14 sites of seven such defects in two compositions, r²SCAN's search was repeated with about twice the starts and paths. Two, of F and Cl in an O's place, found lower starts and hadn't ended. Of the others' 14 lowest barriers, eight stayed within 0.05 eV, and six fell, by 3 to 23%, so a lower hop is often missed. Converged again in cells four times as large, in r²SCAN at the lower cutoff, 13 barriers moved by 0.06 eV (root mean square; 4% of their mean), and one of them by about 20%. Another, which moves 26 atoms, didn't converge there. At the same structures, 94 r²SCAN barriers, none of them O₂'s, differed in VASP by 0.05 eV (root mean square; 4% of their mean), and the oxide ion's by 9%. Against the RPA at the same structures, 131 barriers of F, Cl, N₂ and the oxide ion differed by 8% in r²SCAN, 4% in HSE06, 5% in DD-PBE0 and 14% in HISS (root mean squares, over their mean of 1.3 eV). But 31 of a peroxide were on average 5% under the RPA's in r²SCAN, and 28% over it in HSE06, 33% in DD-PBE0 and 55% in HISS. These defects' prefactors weren't tested, and nor was the harmonic approximation.", "lab_check": "We know of no measured barrier or rate that is surely this defect's, so these values are unchecked.", "cell": {"atoms": "In24 Ga24 Zn24 O96", "side_Å": 13.43, "film's_density_g/cm³": 5.24}, "site": "cell 7, site 142, an O that was chosen at random, apart from its cell's others", "charges": [{"charge": "−2", "start": {"it_is": "an oxide ion", "its_anions": [{"atom": "O", "its_metals_(and_how_many_O_each_has)": "Zn at 1.96 Å (4 O), Zn at 2.03 Å (4 O), In at 2.14 Å (6 O), In at 2.24 Å (5 O)", "Bader_charge_e": -1.28}]}, "other_charges'_lowest_forms,_with_electrons_at_the_conduction_edge": {"0": {"away_Å": 7.5, "over_this_start,_with_that_move_but_no_barrier_eV": {"r²SCAN": 2.12, "HSE06": 2.57, "DD-PBE0": 3.67, "HISS": 3.51}}}, "search": "85 relaxations at neighbouring places, 54 NEBs and 54 saddles, some of which may be the same", "hops": [{"hop": "the spare oxide ion moves on", "the_spare's_place_moves,_whichever_O_takes_it,_by_Å": 5.01, "saddles_on_the_way": 7, "film's_change": {"furthest_move": "O by 2.55 Å", "move_over_0.5_Å": "6 O, 5 Zn and 3 In", "bonds_broken": "3 In–O, 1 Ga–O and 5 Zn–O", "bonds_made": "2 In–O and 6 Zn–O"}, "saddle": {"its_unstable_mode_moves_most": "O", "moving_O's_metals": "In at 2.14 Å (5 O), In at 2.18 Å (6 O), Zn at 2.46 Å (4 O)", "atoms_within_3.5_Å_of_the_moving_O_xyz": "O 0.00 0.00 0.00; In -1.82 -0.68 0.88; In 1.45 -0.86 -1.39; Zn -1.42 1.92 -0.59; In 1.25 -1.28 1.98; Ga 0.19 1.63 2.22; O -1.10 0.32 2.60; O -0.22 2.76 0.80; O 1.78 0.71 2.20; O -2.87 0.85 -0.04; O 1.88 -2.32 0.28; O 2.68 0.94 -1.10; O -1.67 -2.64 0.42; O -0.09 -2.16 -2.31; Zn 3.02 1.27 0.81", "imaginary_wavenumber_cm⁻¹": 135}, "end": {"it_is": "an oxide ion", "its_anions": [{"atom": "O", "its_metals_(and_how_many_O_each_has)": "Zn at 1.97 Å (4 O), In at 2.15 Å (5 O), In at 2.18 Å (6 O)", "Bader_charge_e": -1.29}]}, "end_over_the_start_eV": {"r²SCAN": 0.85, "HSE06": 1.04, "DD-PBE0": 1.16, "HISS": 1.35}, "barrier_eV": {"r²SCAN": 1.05, "HSE06": 1.26, "DD-PBE0": 1.39, "HISS": 1.62}, "barrier's_range_across_methods": {"eV": 0.58, "percent_of_their_mean": 43}, "zero-point_change_eV": -0.13, "rates": {"100 °C": {"prefactor_THz": 460.0, "log10_of_the_rate_per_second": {"r²SCAN": 0.5, "HSE06": -2.4, "DD-PBE0": -4.2, "HISS": -7.3}, "range_in_decades": 7.8}, "250 °C": {"prefactor_THz": 260.0, "log10_of_the_rate_per_second": {"r²SCAN": 4.3, "HSE06": 2.3, "DD-PBE0": 1.0, "HISS": -1.2}, "range_in_decades": 5.6}, "400 °C": {"prefactor_THz": 200.0, "log10_of_the_rate_per_second": {"r²SCAN": 6.5, "HSE06": 4.9, "DD-PBE0": 3.9, "HISS": 2.1}, "range_in_decades": 4.3}}, "notes": ["Much of the cell rearranges on the way, so its barrier and prefactor may depend strongly on the cell's size."]}, {"hop": "the spare oxide ion moves on", "the_spare's_place_moves,_whichever_O_takes_it,_by_Å": 5.42, "saddles_on_the_way": 11, "film's_change": {"furthest_move": "O by 2.57 Å", "move_over_0.5_Å": "8 O, 4 Zn, 3 Ga and 2 In", "bonds_broken": "5 In–O, 2 Ga–O and 4 Zn–O", "bonds_made": "6 In–O, 5 Ga–O and 4 Zn–O"}, "saddle": {"its_unstable_mode_moves_most": "In", "moving_O's_metals": "Ga at 1.87 Å (5 O), Ga at 2.01 Å (5 O), Zn at 2.42 Å (6 O), In at 2.58 Å (6 O)", "atoms_within_3.5_Å_of_the_moving_O_xyz": "O 0.00 0.00 0.00; Ga -1.68 0.16 -0.80; Ga 1.76 0.89 0.38; Zn 0.72 -0.34 -2.29; Ga 0.51 -1.76 1.69; O 2.09 -0.86 1.24; In -0.78 1.04 2.23; O -1.11 -1.11 -2.17; O 0.88 2.08 1.48; O -2.33 1.24 0.85; O -1.14 -1.18 2.24; O 2.43 0.46 -1.34; O 0.48 1.76 -2.45; O 0.71 -3.01 0.29; O -3.06 -1.04 -0.23; In -0.97 -2.87 -1.19; In 2.67 -2.09 -0.47; O -2.39 1.39 -2.05", "imaginary_wavenumber_cm⁻¹": 45}, "end": {"it_is": "an oxide ion", "its_anions": [{"atom": "O", "its_metals_(and_how_many_O_each_has)": "Ga at 1.83 Å (5 O), Ga at 1.94 Å (5 O), In at 2.33 Å (6 O)", "Bader_charge_e": -1.34}]}, "end_over_the_start_eV": {"r²SCAN": 1.12, "HSE06": 1.35, "DD-PBE0": 1.44, "HISS": 1.67}, "barrier_eV": {"r²SCAN": 1.27, "HSE06": 1.53, "DD-PBE0": 1.63, "HISS": 1.93}, "barrier's_range_across_methods": {"eV": 0.66, "percent_of_their_mean": 42}, "zero-point_change_eV": -0.13, "other_saddles_that_slow_it": [{"over_r²SCAN's_highest_eV": {"r²SCAN": -0.01, "HSE06": 0.01, "DD-PBE0": 0.01, "HISS": 0.02}, "imaginary_wavenumber_cm⁻¹": 51, "zero-point_change_eV": -0.11, "prefactor_THz": {"100 °C": 270.0, "250 °C": 160.0, "400 °C": 130.0}}, {"over_r²SCAN's_highest_eV": {"r²SCAN": -0.07, "HSE06": -0.15, "DD-PBE0": -0.14, "HISS": -0.2}, "imaginary_wavenumber_cm⁻¹": 77, "zero-point_change_eV": -0.12, "prefactor_THz": {"100 °C": 580.0, "250 °C": 350.0, "400 °C": 280.0}}, {"over_r²SCAN's_highest_eV": {"r²SCAN": -0.1, "HSE06": -0.11, "DD-PBE0": -0.1, "HISS": -0.12}, "imaginary_wavenumber_cm⁻¹": 68, "zero-point_change_eV": -0.14, "prefactor_THz": {"100 °C": 480.0, "250 °C": 260.0, "400 °C": 210.0}}], "rates": {"100 °C": {"prefactor_THz": 820.0, "log10_of_the_rate_per_second": {"r²SCAN": -2.8, "HSE06": -6.5, "DD-PBE0": -7.9, "HISS": -12.1}, "range_in_decades": 9.2}, "250 °C": {"prefactor_THz": 480.0, "log10_of_the_rate_per_second": {"r²SCAN": 1.8, "HSE06": -0.8, "DD-PBE0": -1.8, "HISS": -4.7}, "range_in_decades": 6.6}, "400 °C": {"prefactor_THz": 380.0, "log10_of_the_rate_per_second": {"r²SCAN": 4.4, "HSE06": 2.4, "DD-PBE0": 1.6, "HISS": -0.7}, "range_in_decades": 5.1}}, "notes": ["Its rates count the other saddles given too, while the barrier and the prefactor beside them are those of r²SCAN's highest alone. A height over it is from single points at both saddles, as the search left them, with spin tested only at a narrow gap.", "Much of the cell rearranges on the way, so its barrier and prefactor may depend strongly on the cell's size."]}], "barriers_of_the_other_hops_that_were_found,_in_r²SCAN_at_the_lower_cutoff_eV": [1.28, 1.76], "notes": ["While its hops were searched, it settled 0.70 eV under the first search's lowest form, in r²SCAN, and they start from there.", "r²SCAN's search also met a minimum 0.12 eV under the start, with the defect 3.1 Å away and 30 of the atoms moved by over 0.5 Å. That may be a gain of the film's own.", "At the start, relaxing in HSE06 led to another structure, with a move of 0.6 Å, so that has no value."]}, {"charge": "0", "start": {"it_is": "a peroxide ion", "bonds": ["O–O at 1.468 Å"], "its_anions": [{"atom": "O", "its_metals_(and_how_many_O_each_has)": "Ga at 1.86 Å (4 O), In at 2.18 Å (5 O)", "Bader_charge_e": -0.75}, {"atom": "O", "its_metals_(and_how_many_O_each_has)": "Zn at 2.02 Å (4 O), In at 2.18 Å (6 O)", "Bader_charge_e": -0.64}]}, "other_charges'_lowest_forms,_with_electrons_at_the_conduction_edge": {"−1": {"away_Å": 7.4, "over_this_start,_with_that_move_but_no_barrier_eV": {"HSE06, relaxed": -1.33}}, "−2": {"away_Å": 7.5, "over_this_start,_with_that_move_but_no_barrier_eV": {"r²SCAN": -2.12, "HSE06": -2.57, "DD-PBE0": -3.67, "HISS": -3.51}}}, "search": "36 relaxations at neighbouring places, 15 NEBs and 17 saddles, some of which may be the same", "hops": [{"hop": "the O–O bond passes to another pair of O", "saddles_on_the_way": 1, "film's_change": {"furthest_move": "O by 1.90 Å", "move_over_0.5_Å": "4 O and 1 Zn", "bonds_broken": "2 In–O and 1 Zn–O", "bonds_made": "2 In–O, 1 Ga–O and 1 Zn–O"}, "saddle": {"its_unstable_mode_moves_most": "O", "bonds": ["O–O at 1.986 Å", "O–O at 1.992 Å"], "its_anions": [{"atom": "O", "its_metals_(and_how_many_O_each_has)": "Ga at 1.98 Å (5 O), In at 2.06 Å (5 O)", "Bader_charge_e": -0.74}, {"atom": "O", "its_metals_(and_how_many_O_each_has)": "Ga at 1.86 Å (4 O), Zn at 2.04 Å (4 O), In at 2.34 Å (5 O)", "Bader_charge_e": -1.05}, {"atom": "O", "its_metals_(and_how_many_O_each_has)": "Ga at 1.94 Å (5 O), Zn at 2.08 Å (4 O), In at 2.16 Å (5 O)", "Bader_charge_e": -1.03}], "moving_O's_metals": "Ga at 1.98 Å (5 O), In at 2.06 Å (5 O)", "atoms_within_3.5_Å_of_the_moving_O_xyz": "O 0.00 0.00 0.00; Ga -0.07 -0.14 -1.97; O 0.70 -1.52 1.06; O -0.28 1.61 -1.14; In 1.26 0.72 1.47; Ga -2.30 -1.01 -0.06; O -1.33 -1.47 -1.56; In -1.59 2.22 0.46; O 1.43 -1.19 -2.17; O -0.15 2.13 2.01; O -2.87 0.72 -0.22; O -2.21 -1.41 1.72; O 2.78 1.66 0.44; Zn -0.73 -2.65 1.97; Ga 2.40 -2.24 0.83", "imaginary_wavenumber_cm⁻¹": 259}, "end": {"it_is": "a peroxide ion", "bonds": ["O–O at 1.467 Å"], "its_anions": [{"atom": "O", "its_metals_(and_how_many_O_each_has)": "Ga at 1.88 Å (4 O), Zn at 2.06 Å (4 O)", "Bader_charge_e": -0.73}, {"atom": "O", "its_metals_(and_how_many_O_each_has)": "In at 2.10 Å (5 O), Ga at 2.20 Å (5 O)", "Bader_charge_e": -0.7}]}, "end_over_the_start_eV": {"r²SCAN": 0.61, "HSE06": 0.64, "DD-PBE0": 0.65, "HISS": 0.71, "HSE06, relaxed": 0.64}, "barrier_eV": {"r²SCAN": 1.57, "HSE06": 2.12, "DD-PBE0": 2.26, "HISS": 2.51, "HSE06, relaxed": 2.08}, "barrier's_range_across_methods": {"eV": 0.93, "percent_of_their_mean": 44}, "zero-point_change_eV": -0.06, "rates": {"100 °C": {"prefactor_THz": 69.0, "log10_of_the_rate_per_second": {"r²SCAN": -7.4, "HSE06": -14.8, "DD-PBE0": -16.7, "HISS": -20.1, "HSE06, relaxed": -14.3}, "range_in_decades": 12.6}, "250 °C": {"prefactor_THz": 53.0, "log10_of_the_rate_per_second": {"r²SCAN": -1.4, "HSE06": -6.7, "DD-PBE0": -8.0, "HISS": -10.5, "HSE06, relaxed": -6.3}, "range_in_decades": 9.0}, "400 °C": {"prefactor_THz": 47.0, "log10_of_the_rate_per_second": {"r²SCAN": 1.9, "HSE06": -2.2, "DD-PBE0": -3.2, "HISS": -5.1, "HSE06, relaxed": -1.9}, "range_in_decades": 7.0}}, "notes": ["At the saddle, in DD-PBE0 and HISS, it's at least partly spin-polarised, though the structure was found without spin."]}], "barriers_of_the_other_hops_that_were_found,_in_r²SCAN_at_the_lower_cutoff_eV": [1.78, 1.81, 1.83, 1.98, 2.09], "notes": ["r²SCAN's search found a way at about 1.51 eV on which its charge or spin doesn't stay in place, and which isn't counted.", "In r²SCAN, HSE06, DD-PBE0, HISS and relaxed HSE06, another charge's lowest form lies under the top of every hop that was found, so it may sooner change its charge in a film that has free electrons. Doing so in place may take more."]}], "note_on_the_runs": "A run of rough relaxations has up to four, with the time of all and the steps of the longest.", "run_times": ["rough r²SCAN relaxations of a search, in our DFT code, 33 runs (169 atoms): 296 to 3,097 s each on 4 vCPUs (AMD EPYC, AMD EPYC 9755, Intel Xeon).", "rough r²SCAN bands, with their saddles and descents, in our DFT code, 69 runs (169 atoms): 207 to 4,280 s each on 4 vCPUs (AMD EPYC, AMD EPYC 9755, Intel Xeon).", "r²SCAN saddle search and single point, in our DFT code, 3 runs (169 atoms): 245 to 1,036 s each on 8 vCPUs (AMD EPYC, Intel Xeon).", "single points in HSE06, DD-PBE0, HISS, with the search for lower states, in our DFT code, 6 runs (169 atoms): 40 to 222 s each on one H100.", "HSE06 saddle search and single point, in our DFT code, 3 runs (169 atoms): 33 to 41 s each on one H100.", "r²SCAN relaxation and single point, in our DFT code, 3 runs (169 atoms): 176 to 229 s each on 8 vCPUs (AMD EPYC).", "HSE06 relaxation and single point, in our DFT code, 3 runs (169 atoms): 24 to 27 s each on one H100.", "the whole cell's rough r²SCAN force constants, by finite differences, in our DFT code, 9 runs (169 atoms): 172 to 218 s each on one H100.", "single points in r²SCAN, HSE06, DD-PBE0, HISS, with the search for lower states, in our DFT code, 5 runs (169 atoms): 41 to 57 s each on one H100."]}